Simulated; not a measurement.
{"material": "R-3 MgPSe₃(0001) on R3m MoS₂(0001)", "family": "junctions of semiconductors and insulators", "design": {"substrate": "MoS2 R3m", "film": "MgPSe3", "fit": 1}, "method": "One abrupt interface between two stoichiometric slabs in vacuum, at 0 K, with the film strained to the substrate. Indices are on the axes of each space group's standard setting. Each crystal was relaxed beforehand in r²SCAN+rVV10 in VASP. The learned potential PET-MAD ranked its faces and endings, and with D3 chose the arrangement, and but for magnetic metals and some other magnets set the film's thinning and inner displacements and each slab's far face, which DFT holds as they are. r²SCAN+rVV10 in our DFT code (PAW, 480 eV, dipole correction) relaxed up to 6 Å on each side of the interface, and the same atoms of each slab alone, for up to three pairs of endings. The values are those of the pair with the highest work of separation less the cost of its two cuts, which is the potential's less what the bare slabs gain in DFT. Band edges are those of the unstrained bulk crystals in HSE06, plus any spin–orbit shift from r²SCAN in VASP, lined up by the atoms' potentials in each slab's middle, and followed to the interface along any field there.", "check_against_measurements": {"summary": "The valence offsets were compared with published measurements on 103 pairs, whatever face was measured, and the conduction offsets on 40, many of them derived from measured gaps. They were 0.91 and 0.93 eV off (root mean square). Half of the valence offsets were within 0.38 eV, but 19 missed by over 1 eV, and the worst by 3.9 eV. Sorted afterwards, those with a face that is said to be made neutral by a partly filled plane, or with a warning of a field, did no better than predicting no change, and those with a gap of over 6 eV were about 1.2 eV off. The work and the dipole are unchecked. About a fifth of the library was added after this comparison: most of its magnets, ordered alloys and semimetals, every crystal of over 24 atoms, and those with Pr, Nd or a noble gas.", "properties": {"valence offset": {"bar": "missed, with a mean error in a change of 0.92 eV, against a bar of 0.35 and 1.76 for predicting no change", "least_change_taken_as_resolved": "0.95 eV"}, "conduction offset": {"bar": "missed, with a mean error in a change of 0.70 eV, against a bar of 0.35 and 1.42 for predicting no change", "least_change_taken_as_resolved": "0.95 eV"}}}, "known_limit": "Our DFT code often warns that a k-mesh, which is shifted off Γ, lacks the crystal's symmetry. For 107 bulk crystals with that warning, the HSE06 gaps were within 0.1 eV of VASP's. Its effect on the slabs is untested.", "warnings": ["Nothing tests how far the two crystals would react in time, or whether this interface could be grown. Other faces, endings or oxygen contents can give very different values."], "substrate": {"formula": "MoS2", "space_group": "R3m", "lattice_lengths_A": [3.178, 3.178, 18.608], "face": "(0001)", "cells_in_the_ending": 1, "outer_planes_before_relaxing": "S, Mo at 1.6 Å", "on_the_relaxed_bare_face": "each element's outermost atom lies at a depth of 0.0 Å for S and 1.6 Å for Mo", "hse06_gap_eV": 1.41, "r2scan_rvv10_gap_without_spin_orbit_coupling_eV": 1.02, "spin_orbit_coupling_included": true, "bare_ionisation_energy_eV": 5.74, "bare_electron_affinity_eV": 4.33}, "film": {"formula": "MgPSe3", "space_group": "R-3", "lattice_lengths_A": [6.392, 6.392, 20.19], "face": "(0001)", "cells_in_the_ending": 1, "outer_planes_before_relaxing": "Se₃, P at 0.6 Å, Mg₂ at 1.7 Å, P at 2.8 Å", "on_the_relaxed_bare_face": "each element's outermost atom lies at a depth of 0.0 Å for Se, 0.6 Å for P and 1.7 Å for Mg", "note": "The lattice lengths are the unstrained crystal's, and the bare levels the strained film's.", "hse06_gap_eV": 3.0, "r2scan_rvv10_gap_without_spin_orbit_coupling_eV": 2.45, "spin_orbit_coupling_included": true, "bare_ionisation_energy_eV": 6.58, "bare_electron_affinity_eV": 3.58}, "fit": "1 cell of MgPSe₃(0001) on 4 of MoS₂(0001), with [11-20] along [1-210], in 35.0 Å² and 78 atoms; the film is strained by −0.6% and −0.6% in the plane and +0.7% along its normal", "values": {"valence_offset_eV": -0.91, "conduction_offset_eV": 0.68, "work_of_separation_J_per_m2": 0.28, "shortest_distance_across_A": 3.52, "interface_dipole_eV": -0.06, "alignment": "straddling (type I), with the lower conduction edge in MoS₂ and the higher valence edge in MoS₂"}, "standard_errors": {}, "definitions": {"valence_offset_eV": "The film's valence edge less the substrate's.", "conduction_offset_eV": "The film's conduction edge less the substrate's.", "work_of_separation_J_per_m2": "The energy to part the interface into two relaxed slabs, with the film still strained.", "shortest_distance_across_A": "The shortest distance between an atom of the substrate and one of the film.", "interface_dipole_eV": "How far joining raises the film's levels against the substrate's, from where a common vacuum level puts them."}, "search": ["the learned potential PET-MAD, with D3's dispersion, relaxed 32 placings, and has a work of separation of 0.32 J/m² for this one", "MoS₂ ends, before relaxing and in one cell of its face, in S, Mo at 1.6 Å", "MgPSe₃ ends, before relaxing and in one cell of its face, in Se₃, P at 0.6 Å, Mg₂ at 1.7 Å, P at 2.8 Å"], "other_endings": [], "bonding": "shortest distance across 3.52 Å (Se–S, the film's atom first); contacts within 1.17 times their covalent radii and 0.7 Å of both atoms' shortest: none", "structure": {"cell_A": [[6.355, 0.0, 0.0], [-3.178, 5.504, 0.0], [0.0, 0.0, 56.0]], "symbols": "S Mo S S Mo S S Mo S S Mo S S Mo S S Mo S S Mo S S Mo S S Mo S S Mo S S Mo S S Mo S S Mo S S Mo S S Mo S S Mo S Se Se Se P Mg Mg P Se Se Se Se Se Se P Mg Mg P Se Se Se Se Se Se P Mg Mg P Se Se Se", "substrate_atoms": 48, "positions_from_the_learned_potential_A": [[1.59, 0.93, 7.08], [1.59, 2.76, 8.63], [1.59, 0.93, 10.19], [-0.0, 0.0, 13.22], [-0.0, 1.83, 14.78], [0.0, 0.0, 16.33], [-0.0, 1.83, 19.43], [1.59, 0.92, 20.98], [0.0, 1.83, 22.53], [1.59, 0.9, 25.56], [1.59, 2.73, 27.11], [1.58, 0.89, 28.67], [-0.0, 3.68, 7.08], [3.18, 0.01, 8.63], [-0.0, 3.68, 10.19], [4.77, 2.75, 13.22], [-1.59, 4.59, 14.78], [-1.59, 2.75, 16.33], [-1.59, 4.59, 19.43], [-0.0, 3.67, 20.98], [-1.59, 4.59, 22.53], [0.01, 3.65, 25.56], [0.0, 5.49, 27.11], [0.01, 3.65, 28.67], [4.76, 0.93, 7.08], [-1.59, 2.76, 8.63], [4.76, 0.93, 10.19], [3.18, 0.0, 13.22], [3.18, 1.83, 14.78], [3.18, 0.0, 16.33], [3.18, 1.83, 19.43], [4.77, 0.92, 20.98], [3.18, 1.83, 22.53], [4.77, 0.9, 25.56], [4.77, 2.74, 27.11], [4.76, 0.91, 28.67], [3.18, 3.68, 7.08], [-0.0, 0.01, 8.63], [3.18, 3.68, 10.19], [1.59, 2.75, 13.22], [1.59, 4.59, 14.78], [1.59, 2.75, 16.33], [1.59, 4.59, 19.43], [3.18, 3.67, 20.98], [1.59, 4.59, 22.53], [3.18, 3.65, 25.56], [3.18, 5.48, 27.11], [3.18, 3.65, 28.67], [-2.12, 5.43, 48.92], [4.25, 1.74, 48.92], [1.05, 3.57, 48.92], [-0.0, 1.74, 48.31], [3.18, 3.58, 47.2], [-0.0, 5.41, 47.19], [-0.0, 1.74, 46.1], [-1.06, 3.56, 45.48], [2.1, 1.76, 45.48], [2.13, 5.42, 45.48], [1.05, 3.59, 42.19], [-2.1, 5.41, 42.19], [4.23, 1.74, 42.19], [0.0, 5.42, 41.58], [0.0, 1.74, 40.48], [3.18, 3.58, 40.46], [0.0, 5.41, 39.36], [2.12, 1.73, 38.75], [2.1, 5.42, 38.75], [-1.05, 3.59, 38.75], [4.24, 1.77, 35.46], [1.07, 3.58, 35.46], [-2.13, 5.42, 35.46], [3.18, 3.59, 34.86], [0.0, 5.43, 33.74], [-0.0, 1.76, 33.73], [3.18, 3.59, 32.64], [2.12, 5.41, 32.02], [-1.08, 3.6, 32.03], [2.13, 1.77, 32.03]], "relaxed_positions_A": [[1.59, 0.93, 7.08], [1.59, 2.76, 8.63], [1.59, 0.93, 10.19], [0.0, 0.0, 13.22], [0.0, 1.83, 14.78], [0.0, 0.0, 16.33], [0.0, 1.83, 19.43], [1.59, 0.92, 20.98], [0.0, 1.83, 22.53], [1.59, 0.9, 25.56], [1.59, 2.73, 27.11], [1.58, 0.89, 28.67], [-0.0, 3.68, 7.08], [3.18, 0.01, 8.63], [-0.0, 3.68, 10.19], [4.77, 2.75, 13.22], [-1.59, 4.59, 14.78], [-1.59, 2.75, 16.33], [-1.59, 4.59, 19.43], [0.0, 3.67, 20.98], [-1.59, 4.59, 22.53], [0.01, 3.65, 25.56], [0.0, 5.49, 27.11], [0.01, 3.65, 28.67], [4.76, 0.93, 7.08], [-1.59, 2.76, 8.63], [4.76, 0.93, 10.19], [3.18, 0.0, 13.22], [3.18, 1.83, 14.78], [3.18, 0.0, 16.33], [3.18, 1.83, 19.43], [4.77, 0.92, 20.98], [3.18, 1.83, 22.53], [4.77, 0.9, 25.56], [4.77, 2.74, 27.11], [4.76, 0.91, 28.67], [3.18, 3.68, 7.08], [-0.0, 0.01, 8.63], [3.18, 3.68, 10.19], [1.59, 2.75, 13.22], [1.59, 4.59, 14.78], [1.59, 2.75, 16.33], [1.59, 4.59, 19.43], [3.18, 3.67, 20.98], [1.59, 4.59, 22.53], [3.18, 3.65, 25.56], [3.18, 5.48, 27.11], [3.18, 3.65, 28.67], [-2.12, 5.43, 48.92], [4.25, 1.74, 48.92], [1.05, 3.57, 48.92], [-0.0, 1.74, 48.31], [3.18, 3.58, 47.2], [-0.0, 5.41, 47.19], [-0.0, 1.74, 46.1], [-1.06, 3.56, 45.48], [2.1, 1.76, 45.48], [2.13, 5.42, 45.48], [1.05, 3.59, 42.19], [-2.1, 5.41, 42.19], [4.23, 1.74, 42.19], [0.0, 5.42, 41.58], [0.0, 1.74, 40.48], [3.18, 3.58, 40.46], [0.0, 5.41, 39.36], [2.12, 1.73, 38.75], [2.1, 5.42, 38.75], [-1.05, 3.59, 38.75], [4.24, 1.77, 35.46], [1.07, 3.58, 35.46], [-2.13, 5.42, 35.46], [3.18, 3.59, 34.86], [0.0, 5.43, 33.74], [-0.0, 1.76, 33.73], [3.18, 3.59, 32.64], [2.12, 5.41, 32.02], [-1.08, 3.6, 32.03], [2.13, 1.77, 32.03]], "largest_force_eV_per_A": 0.065}, "run_times": ["structure search with the learned potential PET-MAD and D3 (78 atoms): 145 s on 16 vCPUs (AMD EPYC).", "r²SCAN+rVV10 potentials and edges of a bulk crystal in our DFT code, 2 runs (3 to 10 atoms): 7 to 9 s each on 16 vCPUs (AMD EPYC).", "HSE06 band edges of a bulk crystal in our DFT code, 2 runs (3 to 10 atoms): 17 to 19 s each on 16 vCPUs (AMD EPYC, Intel Xeon).", "r²SCAN+rVV10 relaxation of a slab in our DFT code, 3 runs (30 to 78 atoms): 36 to 83 s each on 16 vCPUs (AMD EPYC).", "r²SCAN+rVV10 single point of a slab in our DFT code, 3 runs (30 to 78 atoms): 14 to 147 s each on 16 vCPUs (AMD EPYC, Intel Xeon)."]}